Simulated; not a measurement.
{"property": "nucleation of a metal on a surface: a small cluster, flat against heaped", "metal": "Cu", "atoms": 6, "substrate": "hydroxylated monoclinic HfO₂(-111), with 2.3 terminal OH and 2.3 bridging OH per nm²", "series": ["Cu clusters on hydroxylated monoclinic HfO₂(-111), with 2.3 terminal OH and 2.3 bridging OH per nm², by the number of atoms", "Clusters of 6 atoms on hydroxylated monoclinic HfO₂(-111), with 2.3 terminal OH and 2.3 bridging OH per nm², by the metal", "Clusters of 6 Cu atoms, by the substrate"], "slab": "The slab was cut from the bulk crystal, with 3 trilayers, of which the lowest is held. Water was split on it, at places that were sought with the learned potential PET-MAD and ranked in r²SCAN+rVV10. Its back has the same ending, which is held too. Its cell has 126 atoms. A terminal OH can lean over to bridge two Hf at almost no change of energy, so an adsorbate can move it. On the like face of ZrO₂ every OH is bridging.", "method": "Plane-wave PAW DFT, with a dipole correction, a 2×2 k-mesh and 0.03 eV of Gaussian smearing, from which the energies are extrapolated to none. r²SCAN+rVV10 (cutoff 570 eV) chose the structures. PBEsol (510 eV) and rev-vdW-DF2 (510 eV) relaxed those again wherever they give a value, with no wider search. All are on r²SCAN+rVV10's lattice. HSE06+D3(BJ) (510 eV) gives single points on r²SCAN+rVV10's structures. In the DFT code each final energy had a search for lower electronic states with collinear spins, which doesn't try every magnetic order. There is no spin–orbit, zero-point or thermal term, and no vibrations were calculated. The free atom is in each method's lowest state, which needn't be the real atom's.", "search": "The learned potentials PET-MAD-S v1.6.0 and PET-OMat-S v1.0.0 (with D3) and a third one relaxed 618 random, grown and altered starts, some of them as deep as the lone adatom, and any that split or came within 4.3 Å of its periodic image was dropped. r²SCAN+rVV10 at 450 eV on a 1×1 k-mesh shifted off Γ began to relax 30 of their low structures, and went on with 11, of which 4 had the full settings. A potential also chose some of the relaxations' steps, but every structure here ends on DFT's own forces (at most 0.06 eV/Å, or 0.08 in the other relaxed methods). The lone adatom was relaxed from a structure that another search had found.", "definitions": "A cluster is heaped if an atom sits on top of others, or stands over 1.2 Å above one and clearly further from the slab, so an upright one counts. Any other is called flat, and can be tilted, puckered or even three-dimensional. Either may be a saddle. One under which a bond of the slab has parted counts apart, as reacted. Reactions, alloying and defects weren't searched for. But for their difference, the energies are of the lower of flat and heaped, and a positive binding is a gain.", "known_errors": "This method missed our own marks against measurements. In r²SCAN+rVV10, dimers' binding on metals had a median error of 47% (0.09 eV; always guessing the measured median gives 34%), too strong in 6 of 14, with the right sign in 10 of 11 changes over 0.1 eV. Lone atoms' binding, nearly all on metals, had a median error of 26% (0.53 eV; always guessing the measured median gives 15%), too strong in 21 of 26, with the right sign in 48 of 62 changes over 0.1 eV. Whether the flat cluster of six is the lower gave the observed wetting in 50 of 59 pairs, and wrongly said 'wets' in 9 and 'does not wet' in 0, while guessing that metals alone are wetted gets 50. No nitride, silica or passivated face was among these. A search of twice the effort from another seed, on 25 random pairs of this sort, ended over 0.1 eV lower for 8 of 129 structures and as much higher for 1 (by at most 1.2 eV, or 11% of that one's binding against free atoms). It found 6 forms that the first hadn't, and missed 3. With a denser mesh (and a metal one layer thicker) or a wider sheet, the binding per atom of 12 clusters of four against free atoms moved by at most 0.09 eV (2%). Heaped less flat moved by at most 0.11 eV (10% of its mean size), but for one case whose new search missed the lowest heap, by 2.0 eV.", "doubts": ["Some of these results are doubtful; see the notes after them."], "energies_eV": {"heaped less flat, for the whole cluster (positive if flat is lower)": {"r²SCAN+rVV10": 0.03, "PBEsol": -0.07, "rev-vdW-DF2": -0.05}, "binding per atom, against lone adatoms": {"r²SCAN+rVV10": 1.17, "PBEsol": 1.28, "rev-vdW-DF2": 1.22}, "binding of the last atom, against a lone adatom": {"r²SCAN+rVV10": 1.29, "PBEsol": 1.56, "rev-vdW-DF2": 1.49}, "energy per atom over the bulk metal": {"r²SCAN+rVV10": 1.43, "PBEsol": 1.43, "rev-vdW-DF2": 1.26}, "binding per atom, against free atoms": {"r²SCAN+rVV10": 2.71, "PBEsol": 2.65, "rev-vdW-DF2": 2.33}, "binding against two clusters, of 4 and 2 atoms": {"r²SCAN+rVV10": 0.22, "PBEsol": 0.5, "rev-vdW-DF2": 0.25}, "binding against two clusters, of 3 and 3 atoms": {"r²SCAN+rVV10": 1.37, "PBEsol": 1.82, "rev-vdW-DF2": 1.62}}, "agreement_on_the_sign": {"heaped less flat, for the whole cluster (positive if flat is lower)": "too close to tell, as a value is within 0.05 eV of zero", "binding per atom, against lone adatoms": "all 3 methods agree"}, "changes_of_form": ["In HSE06+D3(BJ) the flat cluster gave no value.", "In HSE06+D3(BJ) the heaped cluster gave no value."], "structures_in_r²SCAN+rVV10": {"surface_cell_ang": [[11.87, 0.0], [-4.94, 11.03]], "flat": {"shape": "planar", "raised_atoms": 0, "distances_between_neighbours_ang": [2.3, 2.3, 2.33, 2.33, 2.33, 2.34, 2.39, 2.44, 2.61], "each_atom's_nearest_in_the_slab_ang": ["O 2.06", "O 2.04", "O 1.96", "O 2.68", "H 2.45, O 2.51, Hf 2.71", "O 2.06, H 2.34"], "heights_over_the_clean_slab's_highest_atom_but_H_ang": [0.69, 0.75, 0.94, 1.34, 1.14, 0.98], "largest_move_of_a_slab_atom_but_H_ang": 0.52, "bader_charge_e": 0.26, "atoms'_Hirshfeld_moments_muB": [0.0, 0.0, 0.0, 0.0, 0.0, 0.0], "moment_of_the_cell_muB": 0.0, "highest_filled_and_lowest_empty_level_on_the_mesh_from_the_vacuum_eV": [-3.96, -2.73], "binding_within_the_cluster_lifted_off_and_frozen_eV": 11.92, "binding_of_that_frozen_cluster_to_the_slab_eV": 4.34, "distance_to_its_periodic_image_ang": 7.5, "atoms_from_its_middle_ang": ["Cu 0.23 2.42 -0.28", "Cu 2.07 0.82 -0.22", "Cu -1.09 -1.87 -0.04", "Cu -0.10 0.20 0.37", "Cu 1.27 -1.64 0.17", "Cu -2.38 0.06 0.01"], "nearest_slab_atoms_ang": ["O -2.00 -3.42 -0.82", "O 3.92 0.28 -0.87", "O -2.96 1.27 -1.55", "O -1.34 3.62 -0.87", "H -2.39 2.02 -1.27", "H 3.34 -1.79 -1.15", "H -2.87 -3.56 -0.42", "O 2.84 -2.48 -1.60", "O 0.73 3.83 -2.36", "H 4.68 0.32 -0.29", "H -2.04 3.85 -0.25", "O -0.09 0.17 -2.31", "Hf 0.99 -1.66 -2.52", "Hf 1.16 1.74 -2.81", "O 2.30 -0.09 -2.91", "O 0.10 -3.64 -2.39", "O 3.18 2.33 -2.81", "O -3.12 -1.35 -2.77", "Hf -1.96 -3.21 -2.88", "H 2.97 4.07 -1.00", "Hf -1.87 0.19 -3.24"]}, "heaped": {"shape": "three-dimensional", "raised_atoms": 2, "distances_between_neighbours_ang": [2.27, 2.33, 2.33, 2.35, 2.35, 2.38, 2.41, 2.44, 2.45, 2.51], "each_atom's_nearest_in_the_slab_ang": ["O 1.98", "O 1.95", "O 1.96", "O 2.15", "H 3.81", "O 4.09"], "heights_over_the_clean_slab's_highest_atom_but_H_ang": [0.74, 0.74, 0.78, 0.75, 2.77, 2.7], "largest_move_of_a_slab_atom_but_H_ang": 1.15, "bader_charge_e": 0.26, "atoms'_Hirshfeld_moments_muB": [0.0, 0.0, 0.0, 0.0, 0.0, 0.0], "moment_of_the_cell_muB": 0.0, "highest_filled_and_lowest_empty_level_on_the_mesh_from_the_vacuum_eV": [-3.74, -2.75], "binding_within_the_cluster_lifted_off_and_frozen_eV": 11.4, "binding_of_that_frozen_cluster_to_the_slab_eV": 4.83, "distance_to_its_periodic_image_ang": 8.5, "atoms_from_its_middle_ang": ["Cu -0.37 2.18 -0.67", "Cu 1.70 1.10 -0.67", "Cu -1.09 -2.50 -0.63", "Cu -0.21 -0.32 -0.67", "Cu -0.25 -1.37 1.35", "Cu 0.24 0.91 1.29"], "nearest_slab_atoms_ang": ["O 3.45 0.59 -1.34", "O -2.63 -3.55 -1.25", "O -1.95 3.21 -1.29", "O -0.83 -0.19 -2.72", "H -3.46 -3.43 -0.78", "O 0.04 3.44 -2.86", "H 4.08 0.14 -0.76", "H -2.70 3.34 -0.71", "H 2.25 3.63 -1.47", "O -0.61 -4.05 -2.82", "Hf 0.30 -2.02 -2.99", "Hf 0.46 1.38 -3.28", "H -3.04 1.37 -1.59", "O 2.45 1.95 -3.45", "O 1.60 -0.46 -3.29", "H 2.01 -3.13 -1.15", "Hf -2.65 -3.60 -3.33"]}}, "states_in_HSE06+D3(BJ)": {"clean slab": {"band_edges_from_the_vacuum_on_a_2x2_mesh_through_Gamma_eV": [-7.74, -1.76]}}, "lone_adatom": {"binding_against_the_free_atom_eV": {"r²SCAN+rVV10": 1.54, "PBEsol": 1.36, "rev-vdW-DF2": 1.11, "HSE06+D3(BJ)": 1.14}, "in_r²SCAN+rVV10": {"each_atom's_nearest_in_the_slab_ang": ["O 2.01, O 2.09"], "heights_over_the_clean_slab's_highest_atom_but_H_ang": [0.41], "largest_move_of_a_slab_atom_but_H_ang": 0.27, "bader_charge_e": 0.15, "atoms'_Hirshfeld_moments_muB": [0.5], "moment_of_the_cell_muB": 1.0, "highest_filled_and_lowest_empty_level_on_the_mesh_from_the_vacuum_eV": [-4.3, -2.93]}}, "free_atom's_unpaired_electrons": {"r²SCAN+rVV10": 1.0, "PBEsol": 1.0, "rev-vdW-DF2": 1.0, "HSE06+D3(BJ)": 1.0}, "bulk_metal_cohesive_energy_eV": {"r²SCAN+rVV10": 4.14, "PBEsol": 4.08, "rev-vdW-DF2": 3.6}, "clean_slab_in_r²SCAN+rVV10": {"band_edges_from_the_vacuum_on_a_2x2_mesh_through_Gamma_eV": [-7.01, -2.15]}, "other_runs": "Those of the lone adatom, the clean slab and the other references are in this pair's record of two atoms, and each smaller cluster's in its own.", "notes_on_the_results": {"doubts": ["The lone adatom is only metastable. A separate search found one that stretches or opens a bond of the surface, and is more strongly bound by 0.25 eV in r²SCAN+rVV10 (14% of its binding)."]}, "run_times": ["relaxations with a learned potential, and not DFT, 5 runs (132 atoms): 2 to 33 s each on one shared H100.", "search for a cluster's structures on the learned potential PET-MAD-S v1.6.0 (132 atoms): 979 s on 8 vCPUs (Intel Xeon).", "search for a cluster's structures on the learned potential PET-OMat-S v1.0.0 (132 atoms): 874 s on 8 vCPUs (Intel Xeon).", "r²SCAN+rVV10 points of a first look at a cluster, in the DFT code, 9 runs (132 atoms): 202 to 326 s each on 8 vCPUs (AMD EPYC, Intel Xeon).", "r²SCAN+rVV10 points of a first look at a cluster (first steps chosen on PET-MAD-S v1.6.0, corrected to them), in the DFT code, 7 runs (132 atoms): 264 to 478 s each on 8 vCPUs (AMD EPYC, Intel Xeon).", "r²SCAN+rVV10 points of a first look at a cluster (first steps chosen on PET-OMat-S v1.0.0, corrected to them), in the DFT code, 4 runs (132 atoms): 215 to 396 s each on 8 vCPUs (AMD EPYC).", "r²SCAN+rVV10 points that relax a cluster (first steps chosen on PET-OMat-S v1.0.0, corrected to them), in the DFT code, 3 runs (132 atoms): 481 to 505 s each on 8 vCPUs (Intel Xeon).", "r²SCAN+rVV10 points that relax a cluster, in the DFT code, 4 runs (132 atoms): 142 to 1,223 s each on 8 vCPUs (AMD EPYC, Intel Xeon).", "r²SCAN+rVV10 points that relax a cluster (first steps chosen on PET-MAD-S v1.6.0, corrected to them), in the DFT code (132 atoms): 211 s on 8 vCPUs (AMD EPYC).", "r²SCAN+rVV10 points that relax a cluster, with the search for lower states (first steps chosen on PET-MAD-S v1.6.0, corrected to them), in the DFT code (132 atoms): 835 s on 16 vCPUs (AMD EPYC).", "r²SCAN+rVV10 points that relax a cluster, with the search for lower states, in the DFT code, 2 runs (132 atoms): 2,881 to 4,059 s each on 16 vCPUs (Intel Xeon).", "r²SCAN+rVV10 points that relax a cluster, with the search for lower states (first steps chosen on PET-OMat-S v1.0.0, corrected to them), in the DFT code (132 atoms): 968 s on 16 vCPUs (AMD EPYC).", "search for a cluster's structures at the lone adatom's depth, on the learned potential PET-MAD-S v1.6.0 (132 atoms): 418 s on 16 vCPUs (AMD EPYC).", "search for a cluster's structures at the lone adatom's depth, on the learned potential PET-OMat-S v1.0.0 (132 atoms): 298 s on 16 vCPUs (AMD EPYC).", "r²SCAN+rVV10 points of a first look at a cluster (first steps chosen on PET-MAD-S v1.6.0, corrected to them), in the DFT code, 5 runs (132 atoms): 25 to 31 s each on one H100.", "r²SCAN+rVV10 points of a first look at a cluster (first steps chosen on PET-OMat-S v1.0.0, corrected to them), in the DFT code, 5 runs (132 atoms): 29 to 48 s each on one H100.", "r²SCAN+rVV10 points that relax a cluster (first steps chosen on PET-OMat-S v1.0.0, corrected to them), in the DFT code, 2 runs (132 atoms): 25 to 32 s each on one H100.", "r²SCAN+rVV10 points that relax a cluster (first steps chosen on PET-MAD-S v1.6.0, corrected to them), in the DFT code (132 atoms): 42 s on one H100.", "PBEsol points that relax a cluster, with the search for lower states (first steps chosen on PET-MAD-S v1.6.0, corrected to them), in the DFT code (132 atoms): 714 s on 16 vCPUs (Intel Xeon).", "rev-vdW-DF2 points that relax a cluster, with the search for lower states (first steps chosen on PET-MAD-S v1.6.0, corrected to them), in the DFT code (132 atoms): 1,262 s on 16 vCPUs (Intel Xeon).", "HSE06+D3(BJ) single point, with no result as it ran out of memory, 2 runs: 1,976 to 2,045 s each on 32 vCPUs (AMD EPYC).", "HSE06+D3(BJ) single point, with no result as it ran out of memory, 2 runs: 2,944 to 3,152 s each on 60 vCPUs (AMD EPYC).", "r²SCAN+rVV10 single points of a cluster lifted off its slab, with the search for lower states, in the DFT code, 2 runs (6 atoms): 95 to 233 s each on 8 vCPUs (Intel Xeon).", "PBEsol points that relax a cluster, with the search for lower states (first steps chosen on PET-OMat-S v1.0.0, corrected to them), in the DFT code (132 atoms): 1,551 s on 16 vCPUs (Intel Xeon).", "rev-vdW-DF2 points that relax a cluster, with the search for lower states (first steps chosen on PET-OMat-S v1.0.0, corrected to them), in the DFT code (132 atoms): 1,141 s on 16 vCPUs (Intel Xeon)."]}